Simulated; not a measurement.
{"formula": "Cs2Ti6O13", "space_group": "C2/m", "property": "orbital make-up of the electronic states", "method": {"name": "r²SCAN, with Löwdin's projections of the states", "program": "our DFT code", "known_error": "In our tests on 61 crystals, our DFT code and VASP agreed within 0.05 eV on a centre and 1 point on a share nine times in ten, but another choice of orbitals often changes a share by 10 to 60% of itself, and typically moves a centre by 0.1 eV, or by 0.3 for an early metal's d and 0.7 for a metal's p."}, "notes": ["Our DFT code projects the states on free atoms' orbitals, made orthogonal by Löwdin's method, and our own script averages over energy, so counts and shares are approximate.", "A shell's centre is the mean energy of the middle 80% of its filled states, over all its element's atoms, and its marks are the means around their 10% and 90% points. Its count includes its share of the bonds, so a formally empty shell has one too.", "What a shell has below the lowest energy that is counted, as in the 2s bands of N, O and F, is left out, so its count can be short.", "Energies are from the valence-band top, and states are counted down to −12 eV, or −17 for Cs 5p. A shell may have gaps between its marks, so its centre is a mean and needn't be a level. Weight in a distant band can pull a mark far out, and the centre too.", "The shares of the highest filled and the lowest empty state are means over any states that are degenerate with them. Those within 0.3 eV can differ, since a flatter band nearby can outweigh that state.", "The rest of the states lies in shells that aren't named, such as most elements' outer s, or in no orbital, as between the atoms. Most metals' empty p shells aren't projected on, so their neighbours' counts and shares take in part of that weight.", "The empty d shell of Cs isn't projected on, so the other atoms' shares take in part of that weight.", "These states are calculated without spin–orbit coupling, which would split Cs 5p.", "The remaining notes are on the crystal's structure and ground state.", "The gap in r²SCAN is typically 20 to 30% too narrow, by our tests."], "structure": {"cell": {"a": 16.5, "b": 3.837, "c": 9.125, "beta": 101.89}, "sites": [["Cs", "4i", 0.4577, 0, 0.266], ["Ti", "4i", 0.1142, 0, 0.092], ["Ti", "4i", 0.1786, 0, 0.4363], ["Ti", "4i", 0.2362, 0, 0.7851], ["O", "2a", 0, 0, 0], ["O", "4i", 0.0883, 0, 0.2854], ["O", "4i", 0.1455, 0, 0.6129], ["O", "4i", 0.1723, 0, 0.9168], ["O", "4i", 0.2373, 0, 0.2354], ["O", "4i", 0.2963, 0, 0.5722], ["O", "4i", 0.3589, 0, 0.8956]], "relaxed_in": "r²SCAN", "starting_structure": "a guess, made by putting other elements into another crystal's structure, and relaxing or resizing it with learned potentials"}, "values": {"filled_shells": {"Cs 5p": {"electrons_per_atom": 5.9, "centre_eV": -6.04, "lower_mark_eV": -6.5, "upper_mark_eV": -3.9}, "Ti 3d": {"electrons_per_atom": 2.0, "centre_eV": -3.02, "lower_mark_eV": -4.3, "upper_mark_eV": -1.2}, "O 2p": {"electrons_per_atom": 4.9, "centre_eV": -2.24, "lower_mark_eV": -4.1, "upper_mark_eV": -0.6}}, "shares_within_0.3_eV_of_the_valence_band_top_percent": {"O 2p": 92, "Ti 3d": 5, "the rest": 2}, "shares_within_0.3_eV_of_the_conduction_band_bottom_percent": {"Ti 3d": 92, "O 2p": 6, "the rest": 2}, "shares_of_the_highest_filled_state_percent": {"O 2p": 92, "Ti 3d": 5, "the rest": 3}, "shares_of_the_lowest_empty_state_percent": {"Ti 3d": 97, "O 2p": 3}}, "ground_state": {"method": "r²SCAN", "program": "our DFT code", "energy_above_hull_meV_per_atom": 3, "magnetic_order": "none"}, "notes_on_the_results": {"notes": ["The highest energy at which Cs 5p holds most of the states is −5.39 eV, and the next band begins 0.55 eV above that."]}, "run_times": {"this_property": ["Our DFT code, r²SCAN single point with density of states (21 atoms, 147 k-points, 1,575-point k-mesh for the density of states): 2.2 min on 16 vCPUs (Intel Xeon)."]}}